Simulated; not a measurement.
{"formula": "CuMg(SeO4)2", "space_group": "P2_1/c", "property": "magnetic ground state among collinear orders", "method": {"name": "r²SCAN", "program": "dft", "known_error": "On insulators without a U in our tests, it told rightly whether a magnet has a net moment or is an antiferromagnet in 124 of 135, missed measured ordered moments by 0.4 μB on average, and gave an order to 9 of 22 that really have none. Its competing phases and elements may have used one too. Put on one zero, their energies agreed within 0.13 meV per atom in nine of ten, but about one magnetic run in fifty ended in another state."}, "notes": ["The moments are spins alone, and a site's is that within a sphere whose radius is about 0.4 of its atom's shortest bond.", "A label such as O2 counts that element's sites, in the structure's order."], "caution": "Some of these results are doubtful; see the notes after them.", "structure": {"cell": {"a": 5.024, "b": 8.845, "c": 8.061, "beta": 122.52}, "sites": [["Cu", "2a", 0, 0, 0], ["Mg", "2d", 0.5, 0, 0.5], ["Se", "4e", 0.1857, 0.1834, 0.7257], ["O", "4e", 0.1515, 0.6352, 0.9676], ["O", "4e", 0.1784, 0.127, 0.2438], ["O", "4e", 0.2455, 0.1211, 0.9357], ["O", "4e", 0.4829, 0.1284, 0.7115]], "relaxed_in": "r²SCAN", "starting_structure": "a guess, made by putting other elements into another crystal's structure, and relaxing or resizing it with learned potentials"}, "values": {"magnetic_order": "antiferromagnetic", "kind_of_order_is_decided_in_this_method": true, "net_moment_μB_per_formula_unit": 0.0, "site_moments_μB": {"Cu": [0.7, -0.7], "O2": [0.05, -0.05], "O3": [0.04, -0.04]}, "list_of_orders": [{"order": "spins opposed in all of the Cu–Cu pairs at 5.02 Å, all at 5.98 Å and all at 6.83 Å", "energy_meV_per_magnetic_atom": -10.9}, {"order": "the ground state's order (spins opposed in none of the Cu–Cu pairs at 5.02 Å, all at 5.98 Å and none at 6.83 Å)", "energy_meV_per_magnetic_atom": -10.9}, {"order": "spins opposed in all of the Cu–Cu pairs at 5.02 Å, half at 5.98 Å and none at 6.83 Å", "energy_meV_per_magnetic_atom": -5.8}, {"order": "spins opposed in none of the Cu–Cu pairs at 5.02 Å, half at 5.98 Å and all at 6.83 Å", "energy_meV_per_magnetic_atom": -5.7}, {"order": "parallel spins", "energy_meV_per_magnetic_atom": 0}]}, "ground_state": {"method": "r²SCAN", "program": "dft", "energy_above_hull_meV_per_atom": 0}, "notes_on_the_results": {"notes": ["By their coarse meshes of k-points, the list's energies can be several meV off.", "Spins are parallel out to 5.02 Å, and opposed in all of the Cu–Cu pairs at 5.98 Å and in all at 6.27 Å. The spins form alternating (010) layers, 4.4 Å apart.", "This is the lowest state found from nine collinear starts. The list's distances and energies, per Cu, are from rougher runs with fewer k-points, on the structure relaxed from parallel spins. With the full k-points, and relaxed only where that promised a gain, this state lies 10.9 meV per Cu below parallel spins. Relaxing this order promised next to no gain, so its structure is the one to which the parallel start relaxed. The list leaves out further states, from −5.6 up.", "Without a U, the gap in r²SCAN of a compound with moments on an open d shell can be several times too narrow."]}}